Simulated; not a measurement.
{"series": "Pairs of an interstitial O with a defect between the sites in SiGe ordered as zinc blende, at the charge -1", "what_changes": "the partner", "about": "These values are gathered from the members' own records, and the series may have further members that aren't given here. A pair of members is compared in the methods that have both. The methods disagree on it if two put it in opposite orders, each by more than any stated margin, and it's otherwise too close to tell if one is within that margin. Signs are counted likewise. A percentage is null where the mean size is within the margin. Agreement between methods doesn't show that they're right.", "quantities": [{"quantity": "the relaxation volume with the Fermi level tied to the valence band's edge, in Å³", "methods_and_checks": ["Plane-wave PAW DFT, from supercells' stresses, with each method on its own lattice. Against measurements, and as a share of their mean size, HSE06 missed the volumes of 12 dopants in Si, Ge, GaAs and diamond by 20% on average, the pressure shifts of 16 levels in Si, Ge, GaAs and InP by 19%, and the traceless dipoles of 6 defects in Si and diamond by 26%, with every clear sign right. Most of those levels' shifts are largely the band's own. No other host was checked, and so no oxide or nitride."], "members": [{"member": "an interstitial F", "HSE06": 15.5, "DD-r²SCAN": 15.5, "r²SCAN": 15.6}, {"member": "an interstitial H", "HSE06": 11.6, "DD-r²SCAN": 11.6, "r²SCAN": 11.5}], "agreement": {"margin": 0.7, "all methods": {"on_each_member's_sign": {"agree": 2, "disagree": 0}, "on_each_pair's_order": {"agree": 1, "disagree": 0}}, "DD-r²SCAN against HSE06": {"on_each_member's_sign": {"agree": 2, "disagree": 0}, "on_each_pair's_order": {"agree": 1, "disagree": 0}, "mean_difference": 0.0, "mean_absolute_difference_as_percent_of_the_mean_size": 0.0, "mean_absolute_difference_in_changes_between_members_as_percent_of_their_mean_size": 0.0}, "r²SCAN against HSE06": {"on_each_member's_sign": {"agree": 2, "disagree": 0}, "on_each_pair's_order": {"agree": 1, "disagree": 0}, "mean_difference": 0.0, "mean_absolute_difference_as_percent_of_the_mean_size": 0.7, "mean_absolute_difference_in_changes_between_members_as_percent_of_their_mean_size": 5.1}}}]}